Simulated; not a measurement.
{"material": "P4/mmm TiAl(110) on P6₃/m LaBr₃(10-11)", "family": "metals on semiconductors and insulators", "design": {"substrate": "LaBr3", "film": "TiAl", "fit": 1}, "method": "One abrupt interface between two stoichiometric slabs in vacuum, at 0 K, with the film strained to the substrate. Indices are on the axes of each space group's standard setting. Each crystal was relaxed beforehand in r²SCAN+rVV10 in VASP. The learned potential PET-MAD ranked its faces and endings, and with D3 chose the arrangement, and but for magnetic metals and some other magnets set the film's thinning and inner displacements and each slab's far face, which DFT holds as they are. r²SCAN+rVV10 in our DFT code (PAW, 480 eV, dipole correction) relaxed up to 6 Å on each side of the interface, and the same atoms of each slab alone, for up to three pairs of endings. The values are those of the pair with the highest work of separation less the cost of its two cuts, which is the potential's less what the bare slabs gain in DFT. Band edges are those of the unstrained bulk crystals in HSE06, plus any spin–orbit shift from r²SCAN in VASP, lined up by the atoms' potentials in each slab's middle, and followed to the interface along any field there.", "check_against_measurements": {"summary": "The barriers were compared with published measurements on 249 pairs, whatever face was measured and with a pair's two barriers related by its measured gap, and were 0.45 eV off for electrons and 0.53 for holes (root mean square), with the largest misses on wide gaps. Their differences between two substrates under one metal beat predicting none, though for electrons only narrowly without the gaps of over 5 eV, but those between two metals on one substrate didn't: they were 0.44 eV off against 0.38, though 70% of those measured at 0.2 eV or more had the right sign. The works were compared with those of 62 pairs, mostly from liquid drops on ceramics or glass and then raised by 28% (the median by which the solid metals' calculated surface energies exceed their liquids' measured surface tensions), and were 0.76 J/m² too high on average, most of all on nitrides, SiC and diamond, and their differences were worse than predicting none (1.04 against 0.54 J/m²). The dipole is unchecked. Where two metals' barriers were calculated to differ by 0.65 eV or more, the measured difference was typically a third of that, so a ranking of metals is the calculation's, and may not hold in real contacts. The 25 electron barriers that were calculated at 0.6 eV or less, with 1.5 eV or more for holes, were 0.5 eV too low on average. About a fifth of the library was added after this comparison: most of its magnets, ordered alloys and semimetals, every crystal of over 24 atoms, and those with Pr, Nd or a noble gas. Eleven electron barriers with those metals, seven of them Cr's, were then 0.77 eV off, or 0.43 without Cr on BN, which was 2.2 eV too low. Three more were stopped unfinished.", "properties": {"electron barrier": {"bar": "missed, with an error in a change of substrate of 0.63 eV, against a bar of 0.40 and 1.31 for predicting no change", "least_change_taken_as_resolved": "0.65 eV"}, "hole barrier": {"bar": "missed, with an error in a change of substrate of 0.80 eV, against a bar of 0.40 and 1.71 for predicting no change", "least_change_taken_as_resolved": "0.8 eV"}}, "failed": {"a barrier's change between two metals on one substrate": "an error of 0.44 eV, against a bar of 0.40 and 0.38 for predicting no change", "work of separation": "an error in a change of 1.04 J/m², against a bar of 0.45 and 0.54 for predicting no change"}}, "known_limit": "Against measurements of liquid metals on crystals with a gap, this method's works of separation did worse than predicting no change. They are those of ideal, clean faces, and can be many times the measured ones, above all on diamond, SiC and nitrides.", "warnings": ["Nothing tests how far the two crystals would react in time, or whether this interface could be grown. Other faces, endings or oxygen contents can give very different values."], "substrate": {"formula": "LaBr3", "space_group": "P6_3/m", "lattice_lengths_A": [7.973, 7.973, 4.515], "face": "(10-11)", "cells_in_the_ending": 1, "outer_planes_before_relaxing": "Br, Br at 0.4 Å, LaBr at 1.3 Å, LaBr at 2.1 Å", "on_the_relaxed_bare_face": "each element's outermost atom lies at a depth of 0.0 Å for Br and 1.5 Å for La", "hse06_gap_eV": 4.4, "r2scan_rvv10_gap_without_spin_orbit_coupling_eV": 3.61, "spin_orbit_coupling_included": true, "bare_ionisation_energy_eV": 7.69, "bare_electron_affinity_eV": 3.29}, "film": {"formula": "TiAl", "space_group": "P4/mmm", "lattice_lengths_A": [2.806, 2.806, 4.061], "face": "(110)", "cells_in_the_ending": 1, "outer_planes_before_relaxing": "TiAl, TiAl at 2.0 Å", "on_the_relaxed_bare_face": "each element's outermost atom lies at a depth of 0.0 Å for Al and 0.0 Å for Ti", "note": "The lattice lengths are the unstrained crystal's, and the bare levels the strained film's.", "bare_work_function_eV": 4.17}, "fit": "4 cells of TiAl(110) on 1 of LaBr₃(10-11), with [1-10] along [1-210], in 65.8 Å² and 88 atoms; the film is strained by +1.6% and +0.4% in the plane and −0.9% along its normal", "values": {"electron_barrier_eV": 1.04, "hole_barrier_eV": 3.36, "work_of_separation_J_per_m2": 0.6, "shortest_distance_across_A": 2.55, "interface_dipole_eV": -0.16}, "standard_errors": {}, "definitions": {"electron_barrier_eV": "The substrate's conduction edge less the Fermi level.", "hole_barrier_eV": "The Fermi level less the substrate's valence edge.", "work_of_separation_J_per_m2": "The energy to part the interface into two relaxed slabs, with the film still strained.", "shortest_distance_across_A": "The shortest distance between an atom of the substrate and one of the film.", "interface_dipole_eV": "How far joining raises the film's levels against the substrate's, from where a common vacuum level puts them."}, "search": ["the learned potential PET-MAD, with D3's dispersion, relaxed 32 placings, and has a work of separation of 0.77 J/m² for this one", "LaBr₃ ends, before relaxing and in one cell of its face, in Br, Br at 0.4 Å, LaBr at 1.3 Å, LaBr at 2.1 Å", "TiAl ends, before relaxing and in one cell of its face, in TiAl, TiAl at 2.0 Å", "TiAl's (110) is (100) on the fcc-like axes that are often used for it"], "other_endings": [], "bonding": "shortest distance across 2.55 Å (Ti–Br, the film's atom first); contacts within 1.17 times their covalent radii and 0.7 Å of both atoms' shortest: Ti–Br 4.6 per nm² at 2.55–2.80 Å, Al–La 1.5 per nm² at 3.49 Å", "structure": {"cell_A": [[7.973, 0.0, 0.0], [3.987, 8.25, 0.0], [0.0, 0.0, 44.8]], "symbols": "Br Br Br La La Br Br Br Br Br Br La La Br Br Br Br Br Br La La Br Br Br Br Br Br La La Br Br Br Br Br Br La La Br Br Br Ti Al Ti Al Ti Al Ti Al Ti Al Ti Al Ti Al Ti Al Ti Al Ti Al Ti Al Ti Al Ti Al Ti Al Ti Al Ti Al Ti Al Ti Al Ti Al Ti Al Ti Al Ti Al Ti Al Ti Al", "substrate_atoms": 40, "positions_from_the_learned_potential_A": [[10.12, 4.46, 7.19], [0.5, 0.73, 7.3], [6.81, 5.68, 7.87], [4.01, 6.22, 8.71], [8.0, 3.1, 9.15], [4.86, 3.25, 9.4], [6.68, 0.31, 10.2], [9.82, 5.11, 10.65], [2.07, 1.53, 10.88], [5.3, 6.29, 11.42], [7.13, 3.33, 12.15], [3.99, 3.62, 12.35], [7.97, 0.47, 12.97], [4.83, 0.77, 13.17], [10.7, 6.06, 13.93], [1.88, 2.6, 14.36], [6.09, 7.29, 14.73], [5.25, 3.83, 15.17], [7.13, 0.86, 15.93], [3.99, 1.16, 16.12], [3.99, 6.25, 16.75], [8.82, 6.55, 16.95], [2.73, 3.59, 17.71], [1.88, 0.13, 18.14], [6.09, 4.82, 18.51], [5.25, 1.36, 18.95], [11.11, 6.64, 19.71], [7.97, 6.94, 19.9], [4.01, 3.75, 20.45], [8.84, 4.06, 20.7], [2.69, 1.07, 21.56], [5.92, 5.81, 21.91], [6.16, 2.22, 22.25], [9.27, 7.06, 22.92], [3.15, 4.12, 23.45], [8.02, 4.35, 23.56], [3.97, 1.2, 24.29], [1.23, 1.95, 25.25], [6.55, 6.72, 25.2], [5.92, 3.15, 25.43], [7.92, 6.69, 37.6], [5.93, 4.63, 37.61], [9.92, 6.69, 35.66], [7.92, 4.63, 35.7], [7.92, 6.69, 33.71], [9.91, 4.63, 33.72], [9.91, 6.7, 31.79], [7.92, 4.63, 31.77], [7.91, 6.7, 29.82], [9.91, 4.63, 29.82], [9.92, 6.69, 27.89], [7.98, 4.62, 27.95], [3.93, 6.69, 37.6], [9.91, 4.63, 37.61], [5.93, 6.69, 35.66], [3.94, 4.63, 35.7], [3.94, 6.69, 33.71], [5.93, 4.63, 33.72], [5.93, 6.69, 31.78], [3.93, 4.63, 31.78], [3.94, 6.69, 29.84], [5.93, 4.63, 29.77], [5.95, 6.7, 27.78], [3.88, 4.64, 27.94], [3.93, 2.57, 37.6], [1.94, 0.5, 37.61], [5.93, 2.57, 35.66], [3.94, 0.51, 35.7], [3.94, 2.57, 33.71], [5.93, 0.51, 33.72], [5.93, 2.57, 31.78], [3.93, 0.51, 31.77], [3.92, 2.58, 29.85], [5.91, 0.5, 29.83], [5.9, 2.53, 27.89], [3.96, 0.54, 27.89], [7.92, 2.57, 37.6], [5.93, 0.5, 37.61], [1.94, 2.57, 35.66], [7.92, 0.51, 35.7], [7.92, 2.57, 33.71], [1.94, 0.51, 33.72], [1.94, 2.56, 31.79], [7.92, 0.5, 31.77], [7.93, 2.56, 29.82], [1.95, 0.51, 29.77], [1.94, 2.57, 27.78], [7.88, 0.48, 27.96]], "relaxed_positions_A": [[10.12, 4.46, 7.19], [0.5, 0.73, 7.3], [6.81, 5.68, 7.87], [4.01, 6.22, 8.71], [8.0, 3.1, 9.15], [4.86, 3.25, 9.4], [6.68, 0.31, 10.2], [9.82, 5.11, 10.65], [2.07, 1.53, 10.88], [5.3, 6.29, 11.42], [7.13, 3.33, 12.15], [3.99, 3.62, 12.35], [7.97, 0.47, 12.97], [4.83, 0.77, 13.17], [10.7, 6.06, 13.93], [1.88, 2.6, 14.36], [6.09, 7.29, 14.73], [5.25, 3.83, 15.17], [7.13, 0.86, 15.93], [3.99, 1.16, 16.12], [3.99, 6.25, 16.75], [8.82, 6.55, 16.95], [2.73, 3.59, 17.71], [1.88, 0.13, 18.14], [6.09, 4.82, 18.51], [5.25, 1.36, 18.95], [11.11, 6.64, 19.71], [7.97, 6.94, 19.9], [4.02, 3.75, 20.55], [8.86, 4.09, 20.72], [2.7, 1.08, 21.55], [5.92, 5.85, 21.88], [6.19, 2.26, 22.22], [9.29, 7.11, 22.9], [3.19, 4.18, 23.48], [8.06, 4.42, 23.67], [3.96, 1.2, 24.39], [1.17, 1.92, 25.11], [6.45, 6.76, 25.15], [5.91, 3.19, 25.38], [7.9, 6.71, 37.58], [5.91, 4.64, 37.59], [9.9, 6.7, 35.63], [7.91, 4.64, 35.67], [7.91, 6.71, 33.69], [9.9, 4.64, 33.69], [9.9, 6.71, 31.74], [7.9, 4.64, 31.72], [7.9, 6.71, 29.78], [9.9, 4.63, 29.75], [9.91, 6.7, 27.84], [7.97, 4.65, 27.87], [3.92, 6.71, 37.58], [9.9, 4.64, 37.59], [5.91, 6.7, 35.63], [3.92, 4.64, 35.67], [3.92, 6.71, 33.69], [5.91, 4.64, 33.69], [5.91, 6.7, 31.74], [3.92, 4.64, 31.73], [3.92, 6.71, 29.8], [5.91, 4.65, 29.7], [5.94, 6.72, 27.78], [3.86, 4.65, 27.87], [3.92, 2.58, 37.58], [1.92, 0.52, 37.59], [5.91, 2.58, 35.63], [3.92, 0.52, 35.67], [3.92, 2.58, 33.69], [5.91, 0.52, 33.69], [5.91, 2.59, 31.74], [3.91, 0.52, 31.72], [3.9, 2.58, 29.8], [5.9, 0.52, 29.76], [5.88, 2.55, 27.85], [3.95, 0.55, 27.83], [7.9, 2.58, 37.58], [5.91, 0.52, 37.59], [1.93, 2.58, 35.63], [7.91, 0.52, 35.67], [7.91, 2.58, 33.69], [1.93, 0.52, 33.69], [1.92, 2.57, 31.74], [7.91, 0.52, 31.72], [7.92, 2.57, 29.78], [1.93, 0.53, 29.7], [1.9, 2.58, 27.73], [7.87, 0.49, 27.89]], "largest_force_eV_per_A": 0.023}, "run_times": ["structure search with the learned potential PET-MAD and D3 (88 atoms): 156 s on 16 vCPUs (AMD EPYC).", "r²SCAN+rVV10 potentials and edges of a bulk crystal in our DFT code (8 atoms): 8 s on 16 vCPUs (AMD EPYC).", "HSE06 band edges of a bulk crystal in our DFT code (8 atoms): 10 s on 16 vCPUs (AMD EPYC).", "r²SCAN+rVV10 relaxation of a slab in our DFT code, 3 runs (40 to 88 atoms): 28 to 256 s each on 16 vCPUs (Intel Xeon).", "r²SCAN+rVV10 single point of a slab in our DFT code, 3 runs (40 to 88 atoms): 57 to 408 s each on 16 vCPUs (Intel Xeon)."]}